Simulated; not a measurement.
{"reaction": "VOCl3 + SiH3N(CH3)2 → VO(N(CH3)2)Cl2 + SiH3Cl", "what": "Exchange of ligands in the gas: Cl on V changes places with N(CH3)2 on the Si of SiH3N(CH3)2.", "about": "One reaction of two uncharged molecules in the gas. The first is a precursor for atomic layer or chemical vapour deposition, a fragment of one or the product of its earlier exchanges, and the other a co-reactant, etchant, by-product or radical that it may meet. Such reactions run where doses overlap, and are only analogues of those on a surface. The reaction was listed by rule, so the same pair may react faster in another way, and its molecules may never have been made. Each is taken as a monomer, though some, such as BH3 and many of Al's, dimerise. Formulas show which atoms are joined, and no multiple bonds.", "method": {"program": "PySCF 2.15.1, in Gaussian basis sets with density fitting. Elements beyond Kr have scalar-relativistic core potentials, and lighter ones no relativity.", "search": "The learned potential OrbMol-v2 searched each molecule's shapes, conformers and spins. It sought the path from random guesses with the bonds half made, and by drawing the free molecules together, and followed each saddle down on both sides. Isomers of one complex are taken to interconvert freely.", "structures": "The lowest few forms of each molecule and the lowest path's saddles were relaxed in ωB97X-D3(BJ), in def2-TZVP with def2-SVP on C and H. So were that path's intermediates, and the reactants' complex and the deepest one where the potential binds them by over 34 kJ/mol, in one whole spin. That functional also gave the harmonic vibrations (by finite differences), the dipoles, the Mayer bond orders and the Hirshfeld charges, whose free atoms are spherical, spin-restricted Hartree–Fock ones.", "energies": "Single points on those structures in def2-TZVPD, with no counterpoise correction. ωB97M-V is the main method, and each molecule has the spin that is lowest in it. Open shells are unrestricted, and so is a singlet saddle, pair's complex or molecule with a partly filled d shell, where ωB97X-D3(BJ) finds that lower. Those states were tested for stability only in that functional, from which the others start. The d⁰ molecules of Cr, Ru and Os were tested too, unless a doubt says otherwise, but are taken as open shells only where all four functionals prefer that by 8 kJ/mol or more, since exact exchange favours it. Other singlet molecules are restricted and untested. r²SCAN has no exact exchange, and usually puts barriers too low. Spin–orbit coupling is left out, but for the levels of free O, OH and halogen atoms, which are from separate first-order PBE0 runs in our DFT code.", "CCSD(T)": "On restricted Hartree–Fock orbitals with a frozen core, in def2-TZVPP, plus MP2's change on going to def2-QZVPP. It isn't extrapolated to a complete basis. Transition metals' outer s and p shells, and the d shells of Ga to Br and In to I, are correlated in these valence bases with no counterpoise correction, which overbinds their saddles and complexes (by up to 26 kJ/mol, or 39%, in a few tests in MP2).", "thermal_terms": "Ideal gases at 1 bar, of rigid rotors with unscaled harmonic vibrations, each in one conformer. The entropy of modes under about 100 cm⁻¹ is damped by Grimme's formula. All the methods share these terms.", "rates": "Transition-state theory from the free reactants over each saddle, with Eckart's tunnelling. That is in series with their meeting, as hard spheres 5 Å across, and with the products' parting, by detailed balance with such a meeting (or for a single product, with its falling apart at kT/h). They're forward rates, in the limit of high pressure, with any complex in a steady state. An error of 10 kJ/mol changes one eightfold at 300 °C. The shared entropies' error can be tenfold too, and isn't in the spread."}, "known_errors": ["Against measurements on small molecules, ωB97M-V missed three of our five marks. Its reaction enthalpies are off by 7 kJ/mol on average (8%) in 27 cases with no transition metal, which passed, and by 20 (24%) in 14 with one, which missed. Its 16 rates of abstraction are off threefold on average, which passed. Its 12 other rates are off twentyfold, and their changes between like cases by 106%, which missed. The worst are its only two of transition metals: Ti(NMe2)4 with NH3 is ten million times too slow, for no known reason, and Fe(CO)4 with H2, which changes spin, 20,000 times too fast. Its 20 activation energies are off by 7 kJ/mol (42%), which missed. In that order CCSD(T), which lacks that Ti case, is off by 6%, 16%, elevenfold, eightfold and 21%. Four more cases have no calculated rate. Nearly all the rates are of silanes and germanes, and none is of Mo, W, Ru, Rh or Ir, nor of an exchange between centres, a silylation, an addition to an oxo or a transfer of O.", "In 47 random cases with a rate, most of them small, a separate search from other random starts gave one over ten times higher in 1 (2%), by 300,000 times, and over ten times lower in 2.", "DFT refines only the potential's lowest saddle for a stage, unless that fails. "], "molecules": {"VOCl3": {"spin": "singlet", "reacting_bonds": ["V–Cl 2.12 Å, order 1.12"], "charges_e": ["V +0.45"], "dipole_D": 0.34, "symmetry_number": 3}, "SiH3N(CH3)2": {"spin": "singlet", "reacting_bonds": ["Si–N 1.72 Å, order 1.11"], "charges_e": ["Si +0.34"], "dipole_D": 1.06, "symmetry_number": 1}, "VO(N(CH3)2)Cl2": {"spin": "singlet", "reacting_bonds": ["V–N 1.77 Å, order 1.24"], "charges_e": ["V +0.45"], "dipole_D": 4.99, "symmetry_number": 1}, "SiH3Cl": {"spin": "singlet", "reacting_bonds": ["Si–Cl 2.05 Å, order 1.13"], "charges_e": ["Si +0.34"], "dipole_D": 1.34, "symmetry_number": 3}}, "reaction_enthalpy_at_298_K_kJ_mol": {"ωB97M-V": -62.7, "PW6B95-D3(BJ)": -60.2, "PBE0-D3(BJ)": -61.6, "r²SCAN-D4": -59.8, "CCSD(T)": -73.5, "range": "13.7 kJ/mol, 22% of their mean size", "signs": "agree"}, "of_which_zero_point_kJ_mol": 0.2, "reaction_entropy_at_298_K_J_mol_K": -9.4, "ωB97M-V_reaction_free_energy_at_1_bar_kJ_mol": {"100 °C": -59.0, "200 °C": -57.8, "300 °C": -56.5, "400 °C": -55.2}, "paths": [{"whole_spin": "singlet", "tries": 128, "path": "The lowest found. A lower one may exist.", "stages": [{"saddle_between": "the reactants' complex and the products' complex, by descents on the potential, whose saddle is like this one", "imaginary_mode_cm-1": "81i", "enthalpy_over_the_free_reactants_at_298_K_kJ_mol": {"ωB97M-V": 17.5, "PW6B95-D3(BJ)": 15.2, "PBE0-D3(BJ)": 15.0, "r²SCAN-D4": 18.3, "CCSD(T)": 12.8, "range": "5.5 kJ/mol, 35% of their mean size", "signs": "agree"}, "of_which_zero_point_kJ_mol": 7.8, "entropy_at_298_K_J_mol_K": -204.4, "parting": ["V–Cl 2.49 Å, order 0.53", "Si–N 2.12 Å, order 0.47"], "forming": ["V–N 1.96 Å, order 0.77", "Si–Cl 2.19 Å, order 0.78"], "charge_on_the_first_reactants_atoms_e": -0.09, "structure_Å": "V 0.00 0.00 0.00; Cl -0.36 -0.82 1.98; Cl -0.09 1.70 -1.81; Cl -1.88 -0.65 -0.92; O 1.17 -0.81 -0.56; C 1.93 1.39 1.69; H 1.55 1.02 2.65; H 2.64 0.66 1.29; H 2.46 2.35 1.86; N 0.84 1.62 0.74; C -0.21 2.46 1.34; H 0.20 3.45 1.57; H -1.05 2.58 0.64; H -0.59 2.00 2.27; Si 1.70 2.60 -0.93; H 2.83 1.65 -0.81; H 1.68 3.78 -0.02; H 1.98 3.29 -2.24"}]}], "rates": {"°C": [100, 200, 300, 400], "log10_rate_constant_cm3_per_molecule_and_s": {"ωB97M-V": [-19.5, -18.8, -18.3, -17.9], "PW6B95-D3(BJ)": [-19.2, -18.6, -18.1, -17.8], "PBE0-D3(BJ)": [-19.2, -18.6, -18.1, -17.8], "r²SCAN-D4": [-19.7, -18.9, -18.4, -18.0], "CCSD(T)": [-18.9, -18.3, -17.9, -17.6], "range": [0.8, 0.6, 0.5, 0.4]}, "ωB97M-V_log10_chance_per_collision": [-10.0, -9.4, -8.9, -8.6], "ωB97M-V_limited_at_300_°C_by": "a saddle", "ωB97M-V_tunnelling_factor_at_the_highest_saddle": [1.0, 1.0, 1.0, 1.0]}, "run_times": ["search over shapes, conformers and spins, with the learned potential OrbMol-v2, 4 runs (5 to 13 atoms): 12 to 43 s each on 4 vCPUs (AMD EPYC, Intel Xeon).", "ωB97X-D3(BJ) relaxations and vibrations, and single points in four functionals, in PySCF, 2 runs (5 to 13 atoms): 162 to 841 s each on 8 vCPUs (AMD EPYC).", "ωB97X-D3(BJ) relaxations and vibrations, and single points in four functionals, in PySCF, 2 runs (5 to 13 atoms): 37 to 245 s each on 4 vCPUs (AMD EPYC).", "search for a reaction's path, with the learned potential OrbMol-v2, 2 runs (18 atoms): 516 to 553 s each on 16 vCPUs (AMD EPYC).", "ωB97X-D3(BJ) saddle search and vibrations, and single points in four functionals, in PySCF (18 atoms): 1,299 s on 16 vCPUs (AMD EPYC).", "CCSD(T) in a triple-zeta basis, and MP2 in that and a quadruple-zeta one, in PySCF (18 atoms): 9,659 s on 32 vCPUs (AMD EPYC).", "CCSD(T) in a triple-zeta basis, and MP2 in that and a quadruple-zeta one, in PySCF, 2 runs (5 to 13 atoms): 349 to 396 s each on 8 vCPUs (AMD EPYC).", "CCSD(T) in a triple-zeta basis, and MP2 in that and a quadruple-zeta one, in PySCF (13 atoms): 2,372 s on 16 vCPUs (AMD EPYC).", "CCSD(T) in a triple-zeta basis, and MP2 in that and a quadruple-zeta one, in PySCF (5 atoms): 24 s on 4 vCPUs (AMD EPYC)."]}